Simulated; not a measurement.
{"material": "Fd-3m YPt₂(110) on Pna2₁ ZnSiN₂(010)", "family": "metals on semiconductors and insulators", "design": {"substrate": "ZnSiN2", "film": "YPt2", "fit": 1}, "method": "One abrupt interface between two stoichiometric slabs in vacuum, at 0 K, with the film strained to the substrate. Indices are on the axes of each space group's standard setting. Each crystal was relaxed beforehand in r²SCAN+rVV10 in VASP. The learned potential PET-MAD ranked its faces and endings, and with D3 chose the arrangement, and but for magnetic metals and some other magnets set the film's thinning and inner displacements and each slab's far face, which DFT holds as they are. r²SCAN+rVV10 in our DFT code (PAW, 480 eV, dipole correction) relaxed up to 6 Å on each side of the interface, and the same atoms of each slab alone, for up to three pairs of endings. The values are those of the pair with the highest work of separation less the cost of its two cuts, which is the potential's less what the bare slabs gain in DFT. Band edges are those of the unstrained bulk crystals in HSE06, plus any spin–orbit shift from r²SCAN in VASP, lined up by the atoms' potentials in each slab's middle, and followed to the interface along any field there.", "check_against_measurements": {"summary": "The barriers were compared with published measurements on 249 pairs, whatever face was measured and with a pair's two barriers related by its measured gap, and were 0.45 eV off for electrons and 0.53 for holes (root mean square), with the largest misses on wide gaps. Their differences between two substrates under one metal beat predicting none, though for electrons only narrowly without the gaps of over 5 eV, but those between two metals on one substrate didn't: they were 0.44 eV off against 0.38, though 70% of those measured at 0.2 eV or more had the right sign. The works were compared with those of 62 pairs, mostly from liquid drops on ceramics or glass and then raised by 28% (the median by which the solid metals' calculated surface energies exceed their liquids' measured surface tensions), and were 0.76 J/m² too high on average, most of all on nitrides, SiC and diamond, and their differences were worse than predicting none (1.04 against 0.54 J/m²). The dipole is unchecked. Where two metals' barriers were calculated to differ by 0.65 eV or more, the measured difference was typically a third of that, so a ranking of metals is the calculation's, and may not hold in real contacts. The 25 electron barriers that were calculated at 0.6 eV or less, with 1.5 eV or more for holes, were 0.5 eV too low on average. About a fifth of the library was added after this comparison: most of its magnets, ordered alloys and semimetals, every crystal of over 24 atoms, and those with Pr, Nd or a noble gas. Eleven electron barriers with those metals, seven of them Cr's, were then 0.77 eV off, or 0.43 without Cr on BN, which was 2.2 eV too low. Three more were stopped unfinished.", "properties": {"electron barrier": {"bar": "missed, with an error in a change of substrate of 0.63 eV, against a bar of 0.40 and 1.31 for predicting no change", "least_change_taken_as_resolved": "0.65 eV"}, "hole barrier": {"bar": "missed, with an error in a change of substrate of 0.80 eV, against a bar of 0.40 and 1.71 for predicting no change", "least_change_taken_as_resolved": "0.8 eV"}}, "failed": {"a barrier's change between two metals on one substrate": "an error of 0.44 eV, against a bar of 0.40 and 0.38 for predicting no change", "work of separation": "an error in a change of 1.04 J/m², against a bar of 0.45 and 0.54 for predicting no change"}}, "known_limit": "Against measurements of liquid metals on crystals with a gap, this method's works of separation did worse than predicting no change. They are those of ideal, clean faces, and can be many times the measured ones, above all on diamond, SiC and nitrides.", "warnings": ["Nothing tests how far the two crystals would react in time, or whether this interface could be grown. Other faces, endings or oxygen contents can give very different values."], "substrate": {"formula": "ZnSiN2", "space_group": "Pna2_1", "lattice_lengths_A": [5.229, 6.244, 5.019], "face": "(010)", "cells_in_the_ending": 1, "outer_planes_before_relaxing": "ZnSiN, N at 0.3 Å, ZnSiN at 1.7 Å, N at 1.9 Å", "on_the_relaxed_bare_face": "each element's outermost atom lies at a depth of 0.0 Å for N, 0.3 Å for Zn and 0.5 Å for Si", "hse06_gap_eV": 4.88, "r2scan_rvv10_gap_without_spin_orbit_coupling_eV": 3.86, "spin_orbit_coupling_included": true, "bare_ionisation_energy_eV": 7.28, "bare_electron_affinity_eV": 2.4}, "film": {"formula": "YPt2", "space_group": "Fd-3m", "lattice_lengths_A": [7.633, 7.633, 7.633], "face": "(110)", "cells_in_the_ending": 1, "outer_planes_before_relaxing": "Pt, Y₂Pt₂ at 1.3 Å, Pt₂ at 2.7 Å (the cut goes through a plane of Pt₂, and leaves it partly filled, with Pt)", "on_the_relaxed_bare_face": "each element's outermost atom lies at a depth of 0.0 Å for Pt and 0.9 Å for Y", "note": "The lattice lengths are the unstrained crystal's, and the bare levels the strained film's.", "bare_work_function_eV": 4.05}, "fit": "2 cells of YPt₂(110) on 3 of ZnSiN₂(010), with [1-10] along [100], in 78.7 Å² and 204 atoms; the film is strained by −1.4% and −3.1% in the plane and +2.0% along its normal", "values": {"electron_barrier_eV": 2.37, "hole_barrier_eV": 2.5, "work_of_separation_J_per_m2": 2.22, "shortest_distance_across_A": 2.16, "interface_dipole_eV": -0.73}, "standard_errors": {"work_of_separation_J_per_m2": 0.02, "electron_barrier_eV": 0.02, "hole_barrier_eV": 0.02, "interface_dipole_eV": 0.04, "shortest_distance_across_A": 0.01}, "definitions": {"electron_barrier_eV": "The substrate's conduction edge less the Fermi level.", "hole_barrier_eV": "The Fermi level less the substrate's valence edge.", "work_of_separation_J_per_m2": "The energy to part the interface into two relaxed slabs, with the film still strained.", "shortest_distance_across_A": "The shortest distance between an atom of the substrate and one of the film.", "interface_dipole_eV": "How far joining raises the film's levels against the substrate's, from where a common vacuum level puts them.", "standard_errors": "Rough allowances for tied endings, a field in a slab, charge in r²SCAN's bands or a semimetal's gap on the k-mesh. They aren't statistical, and leave out the method's own error."}, "search": ["the learned potential PET-MAD, with D3's dispersion, relaxed 64 placings of 6 pairs of endings, and has a work of separation of 2.23 J/m² for this one", "ZnSiN₂ ends, before relaxing and in one cell of its face, in ZnSiN, N at 0.3 Å, ZnSiN at 1.7 Å, N at 1.9 Å", "YPt₂ ends, before relaxing and in one cell of its face, in Pt, Y₂Pt₂ at 1.3 Å, Pt₂ at 2.7 Å (the cut goes through a plane of Pt₂, and leaves it partly filled, with Pt)"], "other_endings": ["in the same DFT with ZnSiN₂ ending in another arrangement of the same planes, which ranks 0.04 J/m² behind: electron barrier 2.33 eV, hole barrier 2.55 eV, dipole −0.64 eV and work of separation 2.27 J/m², with a bare ionisation energy of 7.24 eV for ZnSiN₂ and Pt–N nearest across (its joined cell's furthest atom, of Y, moved 1.29 Å; less sure, for a rearranged joined cell)", "in the same DFT with ZnSiN₂ ending in another arrangement of the same planes and YPt₂ ending in Y₂Pt₂, Pt₂ at 1.3 Å, Y₂Pt₂ at 2.7 Å, which ranks 0.23 J/m² behind: electron barrier 2.34 eV, hole barrier 2.54 eV, dipole −1.50 eV and work of separation 2.18 J/m², with a bare ionisation energy of 7.24 eV for ZnSiN₂, a bare work function of 3.21 eV for YPt₂ and Pt–N nearest across (its joined cell's furthest atom, of Y, moved 0.51 Å)", "another pair of endings ties with the first, in this ranking or in the potential's alone, so its values could have come first"], "bonding": "shortest distance across 2.16 Å (Pt–N, the film's atom first); contacts within 1.17 times their covalent radii and 0.7 Å of both atoms' shortest: Pt–N 2.5 per nm² at 2.16–2.34 Å, Y–N 5.1 per nm² at 2.18–2.84 Å, Pt–Si 5.1 per nm² at 2.37–2.65 Å, Pt–Zn 5.1 per nm² at 2.55–2.73 Å, Y–Zn 2.5 per nm² at 2.85–2.98 Å, Y–Si 2.5 per nm² at 2.96–2.97 Å", "structure": {"cell_A": [[0.0, 5.229, 0.0], [-15.056, 0.0, 0.0], [0.0, 0.0, 46.08]], "symbols": "N Si Zn N N Zn Si N N Si Zn N N Zn Si N N Si Zn N N Zn Si N N Si Zn N N Zn Si N N Si Zn N N Zn Si N N Si Zn N N Zn Si N N Si Zn N N Zn Si N N Si Zn N N Zn Si N N Si Zn N N Zn Si N N Si Zn N N Zn Si N N Si Zn N N Zn Si N N Si Zn N N Zn Si N N Si Zn N N Zn Si N N Si Zn N N Zn Si N N Si Zn N N Zn Si N N Si Zn N N Zn Si N N Si Zn N N Zn Si N N Si Zn N N Zn Si N Pt Y Y Pt Pt Pt Pt Y Y Pt Pt Pt Pt Y Y Pt Pt Pt Pt Y Y Pt Pt Pt Pt Y Y Pt Pt Pt Pt Y Y Pt Pt Pt Pt Y Y Pt Pt Pt Pt Y Y Pt Pt Pt Pt Y Y Pt Pt Pt Pt Y Y Pt Pt Pt", "substrate_atoms": 144, "positions_from_the_learned_potential_A": [[-7.02, 2.12, 7.08], [-7.61, 0.68, 7.59], [-10.16, 2.08, 7.38], [-9.24, 0.33, 7.48], [-6.74, 4.92, 8.67], [-7.54, 3.09, 8.77], [-5.0, 4.84, 8.84], [-9.56, 3.18, 9.01], [-9.57, 0.56, 10.25], [-5.03, 2.24, 10.41], [-7.53, 0.45, 10.45], [-6.77, 2.33, 10.56], [-9.27, 2.91, 11.81], [-10.04, 4.79, 11.97], [-7.53, 2.99, 11.96], [-7.05, 4.67, 12.13], [-7.05, 2.05, 13.36], [-7.53, 0.38, 13.53], [-10.04, 2.18, 13.53], [-9.27, 0.29, 13.69], [-6.76, 4.94, 14.93], [-7.53, 3.05, 15.08], [-5.02, 4.85, 15.09], [-9.56, 3.18, 15.26], [-9.56, 0.56, 16.48], [-5.02, 2.23, 16.65], [-7.53, 0.44, 16.65], [-6.76, 2.32, 16.81], [-9.27, 2.91, 18.05], [-10.04, 4.79, 18.21], [-7.53, 2.99, 18.21], [-7.05, 4.67, 18.38], [-7.06, 2.05, 19.62], [-7.53, 0.37, 19.77], [-10.03, 2.19, 19.78], [-9.27, 0.3, 19.91], [-6.77, 4.92, 21.17], [-7.53, 3.04, 21.36], [-5.03, 4.8, 21.33], [-9.58, 3.21, 21.54], [-9.53, 0.63, 22.66], [-5.0, 2.15, 22.89], [-7.51, 0.44, 22.92], [-6.72, 2.28, 23.11], [-9.21, 2.96, 24.32], [-9.99, 4.85, 24.3], [-7.45, 3.04, 24.48], [-6.94, 4.67, 24.53], [-2.0, 2.12, 7.08], [-2.59, 0.68, 7.59], [-5.14, 2.08, 7.38], [-4.22, 0.33, 7.48], [-1.72, 4.92, 8.67], [-2.52, 3.09, 8.77], [-15.04, 4.84, 8.84], [-4.54, 3.18, 9.01], [-4.55, 0.56, 10.25], [-0.01, 2.24, 10.41], [-2.51, 0.45, 10.45], [-1.75, 2.33, 10.56], [-4.25, 2.91, 11.81], [-5.02, 4.79, 11.97], [-2.51, 2.99, 11.96], [-2.03, 4.67, 12.13], [-2.03, 2.05, 13.36], [-2.51, 0.38, 13.53], [-5.02, 2.18, 13.53], [-4.25, 0.29, 13.69], [-1.74, 4.94, 14.93], [-2.51, 3.05, 15.08], [-0.0, 4.85, 15.09], [-4.54, 3.18, 15.26], [-4.54, 0.56, 16.48], [-0.0, 2.23, 16.65], [-2.51, 0.44, 16.65], [-1.74, 2.32, 16.81], [-4.25, 2.91, 18.05], [-5.02, 4.79, 18.21], [-2.51, 2.99, 18.21], [-2.03, 4.67, 18.38], [-2.04, 2.04, 19.59], [-2.51, 0.38, 19.77], [-5.03, 2.15, 19.76], [-4.25, 0.27, 19.94], [-1.73, 4.94, 21.16], [-2.53, 3.06, 21.25], [-15.05, 4.88, 21.31], [-4.56, 3.13, 21.5], [-4.52, 0.49, 22.73], [-15.05, 2.28, 22.82], [-2.49, 0.41, 22.91], [-1.73, 2.31, 22.9], [-4.17, 2.76, 24.28], [-4.96, 4.61, 24.41], [-2.43, 2.99, 24.3], [-2.15, 4.65, 24.64], [-12.03, 2.12, 7.08], [-12.63, 0.68, 7.59], [-0.12, 2.08, 7.38], [-14.26, 0.33, 7.48], [-11.76, 4.92, 8.67], [-12.56, 3.09, 8.77], [-10.02, 4.84, 8.84], [-14.58, 3.18, 9.01], [-14.58, 0.56, 10.25], [-10.05, 2.24, 10.41], [-12.55, 0.45, 10.45], [-11.78, 2.33, 10.56], [-14.29, 2.91, 11.81], [-0.0, 4.79, 11.97], [-12.55, 2.99, 11.96], [-12.07, 4.67, 12.13], [-12.07, 2.05, 13.36], [-12.55, 0.38, 13.53], [-15.06, 2.18, 13.53], [-14.29, 0.29, 13.69], [-11.78, 4.94, 14.93], [-12.55, 3.05, 15.08], [-10.04, 4.85, 15.09], [-14.58, 3.18, 15.26], [-14.58, 0.56, 16.48], [-10.04, 2.23, 16.65], [-12.55, 0.44, 16.65], [-11.78, 2.32, 16.81], [-14.29, 2.91, 18.05], [-15.06, 4.79, 18.21], [-12.55, 2.99, 18.21], [-12.07, 4.67, 18.38], [-12.06, 2.06, 19.62], [-12.55, 0.39, 19.76], [-0.0, 2.19, 19.75], [-14.28, 0.32, 19.92], [-11.78, 4.96, 21.18], [-12.52, 3.07, 21.35], [-10.05, 4.88, 21.31], [-14.55, 3.21, 21.43], [-14.57, 0.62, 22.7], [-10.04, 2.27, 22.94], [-12.56, 0.52, 22.89], [-11.77, 2.35, 23.23], [-14.34, 3.13, 24.13], [-0.09, 4.94, 24.47], [-12.68, 3.26, 24.44], [-11.98, 4.8, 24.55], [-1.14, 1.42, 39.0], [-11.28, 1.42, 38.08], [-9.06, 4.03, 38.01], [-13.91, 0.1, 37.64], [-13.91, 2.74, 37.64], [-11.75, 4.04, 36.89], [-0.77, 1.42, 36.38], [-14.94, 4.03, 35.09], [-12.96, 1.42, 35.15], [-10.24, 2.72, 35.11], [-10.22, 0.1, 35.11], [-0.86, 1.43, 33.71], [-12.17, 4.04, 33.86], [-11.2, 1.42, 32.42], [-9.26, 4.04, 32.41], [-14.0, 0.11, 32.42], [-13.99, 2.73, 32.41], [-12.09, 3.98, 31.06], [-0.87, 1.44, 31.1], [-14.92, 4.12, 29.72], [-12.87, 1.48, 29.45], [-10.16, 2.69, 29.62], [-10.21, 0.07, 29.76], [-0.61, 1.64, 28.49], [-12.08, 4.08, 28.24], [-11.65, 0.92, 26.25], [-9.4, 3.81, 27.03], [-14.23, 5.19, 27.02], [-13.73, 2.61, 26.71], [-1.28, 1.71, 25.94], [-8.67, 1.42, 39.0], [-3.75, 1.42, 38.08], [-1.53, 4.03, 38.01], [-6.39, 0.1, 37.64], [-6.38, 2.74, 37.64], [-4.22, 4.04, 36.89], [-8.3, 1.42, 36.38], [-7.41, 4.03, 35.09], [-5.43, 1.42, 35.15], [-2.71, 2.72, 35.11], [-2.7, 0.1, 35.11], [-8.39, 1.43, 33.71], [-4.64, 4.04, 33.86], [-3.67, 1.42, 32.42], [-1.73, 4.04, 32.41], [-6.47, 0.11, 32.42], [-6.46, 2.73, 32.41], [-4.6, 4.07, 31.01], [-8.33, 1.42, 31.07], [-7.37, 3.97, 29.72], [-5.39, 1.4, 29.52], [-2.68, 2.82, 29.68], [-2.72, 0.21, 29.62], [-8.17, 1.14, 28.43], [-4.61, 4.07, 28.15], [-4.15, 1.73, 26.34], [-1.86, 4.3, 26.94], [-6.44, 0.11, 26.53], [-6.69, 2.78, 26.91], [-8.83, 1.3, 25.88]], "relaxed_positions_A": [[-7.02, 2.12, 7.08], [-7.61, 0.68, 7.59], [-10.16, 2.08, 7.38], [-9.24, 0.33, 7.48], [-6.74, 4.92, 8.67], [-7.54, 3.09, 8.77], [-5.0, 4.84, 8.84], [-9.56, 3.18, 9.01], [-9.57, 0.56, 10.25], [-5.03, 2.24, 10.41], [-7.53, 0.45, 10.45], [-6.77, 2.33, 10.56], [-9.27, 2.91, 11.81], [-10.04, 4.79, 11.97], [-7.53, 2.99, 11.96], [-7.05, 4.67, 12.13], [-7.05, 2.05, 13.36], [-7.53, 0.38, 13.53], [-10.04, 2.18, 13.53], [-9.27, 0.29, 13.69], [-6.76, 4.94, 14.93], [-7.53, 3.05, 15.08], [-5.02, 4.85, 15.09], [-9.56, 3.18, 15.26], [-9.56, 0.56, 16.48], [-5.02, 2.23, 16.65], [-7.53, 0.44, 16.65], [-6.76, 2.32, 16.81], [-9.27, 2.91, 18.05], [-10.04, 4.79, 18.21], [-7.53, 2.99, 18.21], [-7.05, 4.67, 18.38], [-7.06, 2.05, 19.62], [-7.53, 0.38, 19.77], [-10.03, 2.19, 19.78], [-9.27, 0.3, 19.92], [-6.77, 4.92, 21.17], [-7.53, 3.04, 21.37], [-5.03, 4.8, 21.33], [-9.58, 3.21, 21.54], [-9.54, 0.62, 22.67], [-5.0, 2.15, 22.91], [-7.52, 0.46, 22.91], [-6.72, 2.29, 23.12], [-9.2, 2.95, 24.32], [-9.99, 4.83, 24.32], [-7.46, 3.05, 24.5], [-6.96, 4.69, 24.52], [-2.0, 2.12, 7.08], [-2.59, 0.68, 7.59], [-5.14, 2.08, 7.38], [-4.22, 0.33, 7.48], [-1.72, 4.92, 8.67], [-2.52, 3.09, 8.77], [-15.04, 4.84, 8.84], [-4.54, 3.18, 9.01], [-4.55, 0.56, 10.25], [-0.01, 2.24, 10.41], [-2.51, 0.45, 10.45], [-1.75, 2.33, 10.56], [-4.25, 2.91, 11.81], [-5.02, 4.79, 11.97], [-2.51, 2.99, 11.96], [-2.03, 4.67, 12.13], [-2.03, 2.05, 13.36], [-2.51, 0.38, 13.53], [-5.02, 2.18, 13.53], [-4.25, 0.29, 13.69], [-1.74, 4.94, 14.93], [-2.51, 3.05, 15.08], [-0.0, 4.85, 15.09], [-4.54, 3.18, 15.26], [-4.54, 0.56, 16.48], [-0.0, 2.23, 16.65], [-2.51, 0.44, 16.65], [-1.74, 2.32, 16.81], [-4.25, 2.91, 18.05], [-5.02, 4.79, 18.21], [-2.51, 2.99, 18.21], [-2.03, 4.67, 18.38], [-2.04, 2.04, 19.59], [-2.51, 0.37, 19.77], [-5.03, 2.15, 19.77], [-4.25, 0.27, 19.94], [-1.74, 4.93, 21.16], [-2.54, 3.06, 21.27], [-15.05, 4.87, 21.32], [-4.56, 3.13, 21.52], [-4.53, 0.49, 22.73], [-15.06, 2.28, 22.83], [-2.5, 0.41, 22.91], [-1.74, 2.31, 22.93], [-4.18, 2.74, 24.32], [-4.96, 4.62, 24.42], [-2.44, 2.99, 24.34], [-2.16, 4.66, 24.64], [-12.03, 2.12, 7.08], [-12.63, 0.68, 7.59], [-0.12, 2.08, 7.38], [-14.26, 0.33, 7.48], [-11.76, 4.92, 8.67], [-12.56, 3.09, 8.77], [-10.02, 4.84, 8.84], [-14.58, 3.18, 9.01], [-14.58, 0.56, 10.25], [-10.05, 2.24, 10.41], [-12.55, 0.45, 10.45], [-11.78, 2.33, 10.56], [-14.29, 2.91, 11.81], [-0.0, 4.79, 11.97], [-12.55, 2.99, 11.96], [-12.07, 4.67, 12.13], [-12.07, 2.05, 13.36], [-12.55, 0.38, 13.53], [-15.06, 2.18, 13.53], [-14.29, 0.29, 13.69], [-11.78, 4.94, 14.93], [-12.55, 3.05, 15.08], [-10.04, 4.85, 15.09], [-14.58, 3.18, 15.26], [-14.58, 0.56, 16.48], [-10.04, 2.23, 16.65], [-12.55, 0.44, 16.65], [-11.78, 2.32, 16.81], [-14.29, 2.91, 18.05], [-15.06, 4.79, 18.21], [-12.55, 2.99, 18.21], [-12.07, 4.67, 18.38], [-12.06, 2.06, 19.62], [-12.55, 0.39, 19.77], [-0.01, 2.19, 19.75], [-14.29, 0.32, 19.92], [-11.78, 4.96, 21.18], [-12.53, 3.07, 21.36], [-10.05, 4.88, 21.32], [-14.56, 3.2, 21.43], [-14.58, 0.6, 22.71], [-10.05, 2.27, 22.94], [-12.57, 0.51, 22.9], [-11.77, 2.34, 23.22], [-14.35, 3.11, 24.14], [-0.09, 4.92, 24.49], [-12.68, 3.23, 24.46], [-12.0, 4.78, 24.54], [-1.1, 1.43, 39.03], [-11.24, 1.43, 38.11], [-9.02, 4.04, 38.05], [-13.88, 0.11, 37.68], [-13.87, 2.75, 37.68], [-11.71, 4.05, 36.93], [-0.73, 1.44, 36.42], [-14.9, 4.04, 35.12], [-12.92, 1.43, 35.19], [-10.21, 2.73, 35.15], [-10.19, 0.11, 35.15], [-0.82, 1.44, 33.74], [-12.13, 4.05, 33.89], [-11.16, 1.43, 32.45], [-9.22, 4.05, 32.45], [-13.96, 0.12, 32.45], [-13.95, 2.74, 32.45], [-12.03, 3.99, 31.1], [-0.84, 1.45, 31.11], [-14.92, 4.15, 29.76], [-12.86, 1.51, 29.51], [-10.07, 2.74, 29.64], [-10.22, 0.14, 29.76], [-0.58, 1.71, 28.48], [-12.1, 4.08, 28.32], [-11.66, 0.83, 26.28], [-9.38, 3.76, 27.03], [-14.26, 5.19, 27.02], [-13.65, 2.61, 26.7], [-1.23, 1.71, 25.93], [-8.63, 1.43, 39.03], [-3.71, 1.43, 38.11], [-1.49, 4.04, 38.05], [-6.35, 0.11, 37.68], [-6.34, 2.75, 37.68], [-4.18, 4.05, 36.93], [-8.26, 1.44, 36.42], [-7.37, 4.04, 35.12], [-5.39, 1.43, 35.19], [-2.68, 2.73, 35.15], [-2.66, 0.11, 35.15], [-8.35, 1.44, 33.74], [-4.61, 4.05, 33.89], [-3.63, 1.43, 32.45], [-1.69, 4.05, 32.45], [-6.43, 0.12, 32.45], [-6.43, 2.74, 32.45], [-4.53, 4.09, 31.05], [-8.3, 1.41, 31.09], [-7.33, 3.99, 29.75], [-5.36, 1.42, 29.58], [-2.66, 2.82, 29.71], [-2.67, 0.22, 29.58], [-8.11, 1.14, 28.45], [-4.63, 4.05, 28.21], [-4.12, 1.71, 26.4], [-1.87, 4.3, 26.94], [-6.41, 0.08, 26.53], [-6.67, 2.76, 26.86], [-8.83, 1.25, 25.88]], "largest_force_eV_per_A": 0.064}, "run_times": ["structure search with the learned potential PET-MAD and D3 (204 atoms): 958 s on 16 vCPUs (AMD EPYC).", "r²SCAN+rVV10 potentials and edges of a bulk crystal in our DFT code (16 atoms): 5 s on 16 vCPUs (AMD EPYC).", "HSE06 band edges of a bulk crystal in our DFT code (16 atoms): 12 s on 16 vCPUs (Intel Xeon).", "r²SCAN+rVV10 relaxation of a slab in our DFT code, 7 runs (60 to 204 atoms): 154 to 1,872 s each on 16 vCPUs (AMD EPYC, Intel Xeon).", "r²SCAN+rVV10 single point of a slab in our DFT code, 7 runs (60 to 204 atoms): 89 to 845 s each on 16 vCPUs (Intel Xeon)."]}